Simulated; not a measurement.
{"material": "I4/m Ga₂Te₅(101) on R-3m CaCN₂(11-20)", "family": "junctions of semiconductors and insulators", "design": {"substrate": "CaCN2", "film": "Ga2Te5", "fit": 1}, "method": "One abrupt interface between two stoichiometric slabs in vacuum, at 0 K, with the film strained to the substrate. Indices are on the axes of each space group's standard setting. Each crystal was relaxed beforehand in r²SCAN+rVV10 in VASP. The learned potential PET-MAD ranked its faces and endings, and with D3 chose the arrangement, and but for magnetic metals and some other magnets set the film's thinning and inner displacements and each slab's far face, which DFT holds as they are. r²SCAN+rVV10 in our DFT code (PAW, 480 eV, dipole correction) relaxed up to 6 Å on each side of the interface, and the same atoms of each slab alone, for up to three pairs of endings. The values are those of the pair with the highest work of separation less the cost of its two cuts, which is the potential's less what the bare slabs gain in DFT. Band edges are those of the unstrained bulk crystals in HSE06, plus any spin–orbit shift from r²SCAN in VASP, lined up by the atoms' potentials in each slab's middle, and followed to the interface along any field there.", "check_against_measurements": {"summary": "The valence offsets were compared with published measurements on 103 pairs, whatever face was measured, and the conduction offsets on 40, many of them derived from measured gaps. They were 0.91 and 0.93 eV off (root mean square). Half of the valence offsets were within 0.38 eV, but 19 missed by over 1 eV, and the worst by 3.9 eV. Sorted afterwards, those with a face that is said to be made neutral by a partly filled plane, or with a warning of a field, did no better than predicting no change, and those with a gap of over 6 eV were about 1.2 eV off. The work and the dipole are unchecked. About a fifth of the library was added after this comparison: most of its magnets, ordered alloys and semimetals, every crystal of over 24 atoms, and those with Pr, Nd or a noble gas.", "properties": {"valence offset": {"bar": "missed, with a mean error in a change of 0.92 eV, against a bar of 0.35 and 1.76 for predicting no change", "least_change_taken_as_resolved": "0.95 eV"}, "conduction offset": {"bar": "missed, with a mean error in a change of 0.70 eV, against a bar of 0.35 and 1.42 for predicting no change", "least_change_taken_as_resolved": "0.95 eV"}}}, "known_limit": "Our DFT code often warns that a k-mesh, which is shifted off Γ, lacks the crystal's symmetry. For 107 bulk crystals with that warning, the HSE06 gaps were within 0.1 eV of VASP's. Its effect on the slabs is untested.", "warnings": ["Nothing tests how far the two crystals would react in time, or whether this interface could be grown. Other faces, endings or oxygen contents can give very different values."], "substrate": {"formula": "CaCN2", "space_group": "R-3m", "lattice_lengths_A": [3.667, 3.667, 14.834], "face": "(11-20)", "cells_in_the_ending": 1, "outer_planes_before_relaxing": "CaCN₂, CaCN₂ at 1.8 Å", "on_the_relaxed_bare_face": "each element's outermost atom lies at a depth of 0.0 Å for C, 0.0 Å for N and 0.1 Å for Ca", "hse06_gap_eV": 4.85, "r2scan_rvv10_gap_without_spin_orbit_coupling_eV": 3.92, "spin_orbit_coupling_included": false, "bare_ionisation_energy_eV": 5.18, "bare_electron_affinity_eV": 0.33}, "film": {"formula": "Ga2Te5", "space_group": "I4/m", "lattice_lengths_A": [8.016, 8.016, 6.861], "face": "(101)", "cells_in_the_ending": 1, "outer_planes_before_relaxing": "Te, Ga at 0.4 Å, Te at 0.8 Å, Te at 1.7 Å", "on_the_relaxed_bare_face": "each element's outermost atom lies at a depth of 0.0 Å for Te and 1.4 Å for Ga", "note": "The lattice lengths are the unstrained crystal's, and the bare levels the strained film's.", "hse06_gap_eV": 1.5, "r2scan_rvv10_gap_without_spin_orbit_coupling_eV": 1.18, "spin_orbit_coupling_included": true, "bare_ionisation_energy_eV": 5.43, "bare_electron_affinity_eV": 3.93}, "fit": "3 cells of Ga₂Te₅(101) on 4 of CaCN₂(11-20), with [10-1] along [1-10-1], in 125.6 Å² and 265 atoms; the film is strained by +2.4% and −3.3% in the plane and +0.2% along its normal", "values": {"valence_offset_eV": 1.01, "conduction_offset_eV": -2.35, "work_of_separation_J_per_m2": 0.47, "shortest_distance_across_A": 1.96, "interface_dipole_eV": 1.26, "alignment": "straddling (type I), with the lower conduction edge in Ga₂Te₅ and the higher valence edge in Ga₂Te₅"}, "standard_errors": {}, "definitions": {"valence_offset_eV": "The film's valence edge less the substrate's.", "conduction_offset_eV": "The film's conduction edge less the substrate's.", "work_of_separation_J_per_m2": "The energy to part the interface into two relaxed slabs, with the film still strained.", "shortest_distance_across_A": "The shortest distance between an atom of the substrate and one of the film.", "interface_dipole_eV": "How far joining raises the film's levels against the substrate's, from where a common vacuum level puts them."}, "search": ["the learned potential PET-MAD, with D3's dispersion, relaxed 32 placings, and has a work of separation of 0.52 J/m² for this one", "CaCN₂ ends, before relaxing and in one cell of its face, in CaCN₂, CaCN₂ at 1.8 Å", "Ga₂Te₅ ends, before relaxing and in one cell of its face, in Te, Ga at 0.4 Å, Te at 0.8 Å, Te at 1.7 Å"], "other_endings": [], "bonding": "shortest distance across 1.96 Å (Ga–N, the film's atom first); contacts within 1.17 times their covalent radii and 0.7 Å of both atoms' shortest: Ga–N 1.6 per nm² at 1.96–2.00 Å, Te–Ca 4.8 per nm² at 3.09–3.60 Å", "structure": {"cell_A": [[10.758, 0.0, 0.0], [-5.0, 11.677, 0.0], [0.0, 0.0, 57.6]], "symbols": "Ca C N N Ca C N N Ca C N N Ca C N N Ca C N N Ca C N N Ca C N N Ca C N N Ca C N N Ca C N N Ca C N N Ca C N N Ca C N N Ca C N N Ca C N N Ca C N N Ca C N N Ca C N N Ca C N N Ca C N N Ca C N N Ca C N N Ca C N N Ca C N N Ca C N N Ca C N N Ca C N N Ca C N N Ca C N N Ca C N N Ca C N N Ca C N N Ca C N N Ca C N N Ca C N N Ca C N N Ca C N N Ca C N N Ca C N N Ca C N N Te Ga Te Te Te Ga Te Te Ga Te Te Te Ga Te Te Ga Te Te Te Ga Te Te Ga Te Te Te Ga Te Te Ga Te Te Te Ga Te Te Ga Te Te Te Ga Te Te Ga Te Te Te Ga Te Te Ga Te Te Te Ga Te Te Ga Te Te Te Ga Te Te Ga Te Te Te Ga Te Te Ga Te Te Te Ga Te Te Ga Te Te Te Ga Te Te Ga Te Te Te Ga Te Te Ga Te Te Te Ga Te Te Ga Te Te Te Ga Te", "substrate_atoms": 160, "positions_from_the_learned_potential_A": [[4.14, 2.93, 7.27], [2.71, 0.01, 7.13], [3.74, 0.66, 7.13], [-0.83, 5.19, 7.15], [5.39, 0.0, 8.84], [1.45, 2.92, 8.97], [2.56, 3.42, 8.96], [0.33, 2.42, 8.97], [4.13, 2.92, 10.81], [2.69, 0.0, 10.76], [3.82, 0.48, 10.75], [-0.94, 5.36, 10.76], [5.38, 0.0, 12.62], [1.44, 2.92, 12.62], [2.57, 3.4, 12.62], [0.31, 2.44, 12.62], [4.13, 2.92, 14.45], [2.69, 0.0, 14.45], [3.82, 0.48, 14.45], [-0.94, 5.35, 14.45], [5.38, 0.0, 16.29], [1.44, 2.92, 16.29], [2.57, 3.4, 16.29], [0.31, 2.44, 16.29], [4.13, 2.92, 18.12], [2.69, 0.0, 18.12], [3.82, 0.48, 18.12], [-0.94, 5.35, 18.12], [0.39, 11.68, 19.93], [1.48, 2.92, 19.99], [2.61, 3.4, 20.03], [0.35, 2.44, 19.95], [4.28, 2.89, 21.75], [2.68, 0.02, 21.84], [3.8, 0.53, 21.84], [-0.98, 5.45, 21.87], [10.65, 0.04, 23.5], [1.43, 3.06, 24.02], [2.31, 3.78, 24.55], [0.65, 2.37, 23.43], [1.64, 8.76, 7.27], [0.21, 5.84, 7.13], [1.24, 6.5, 7.13], [-3.33, 11.03, 7.15], [2.89, 5.84, 8.84], [-1.05, 8.76, 8.97], [0.06, 9.26, 8.96], [-2.17, 8.26, 8.97], [1.63, 8.76, 10.81], [0.19, 5.84, 10.76], [1.32, 6.32, 10.75], [-3.44, 11.2, 10.76], [2.88, 5.84, 12.62], [-1.06, 8.76, 12.62], [0.07, 9.24, 12.62], [-2.19, 8.27, 12.62], [1.63, 8.76, 14.45], [0.19, 5.84, 14.45], [1.32, 6.32, 14.45], [-3.44, 11.19, 14.45], [2.88, 5.84, 16.29], [-1.06, 8.76, 16.29], [0.07, 9.24, 16.29], [-2.19, 8.27, 16.29], [1.63, 8.76, 18.12], [0.19, 5.84, 18.12], [1.32, 6.32, 18.12], [-3.44, 11.19, 18.12], [2.91, 5.84, 19.94], [-1.11, 8.77, 19.98], [0.01, 9.25, 19.91], [-2.24, 8.28, 20.05], [1.53, 8.73, 21.77], [0.17, 5.86, 21.81], [1.33, 6.26, 21.76], [-3.43, 11.18, 21.85], [-2.41, 5.77, 23.77], [-1.38, 8.79, 23.73], [-0.41, 9.31, 23.26], [-2.42, 8.25, 24.21], [-1.24, 2.93, 7.27], [8.09, 0.01, 7.13], [9.12, 0.66, 7.13], [4.55, 5.19, 7.15], [0.01, 0.0, 8.84], [6.82, 2.92, 8.97], [7.94, 3.42, 8.96], [5.71, 2.42, 8.97], [-1.25, 2.92, 10.81], [8.07, 0.0, 10.76], [9.2, 0.48, 10.75], [4.44, 5.36, 10.76], [10.76, 0.0, 12.62], [6.82, 2.92, 12.62], [7.95, 3.4, 12.62], [5.69, 2.44, 12.62], [9.51, 2.92, 14.45], [8.07, 0.0, 14.45], [9.2, 0.48, 14.45], [4.44, 5.35, 14.45], [10.76, 0.0, 16.29], [6.82, 2.92, 16.29], [7.95, 3.4, 16.29], [5.69, 2.44, 16.29], [9.51, 2.92, 18.12], [8.07, 0.0, 18.12], [9.2, 0.48, 18.12], [4.44, 5.35, 18.12], [5.75, 11.67, 19.94], [6.85, 2.93, 19.95], [7.97, 3.42, 20.0], [5.72, 2.44, 19.88], [-1.17, 2.98, 21.82], [8.04, 0.01, 21.77], [9.12, 0.6, 21.76], [4.46, 5.33, 21.92], [0.42, 11.66, 23.51], [7.08, 2.85, 23.36], [8.09, 3.5, 23.63], [6.08, 2.2, 23.1], [-3.74, 8.76, 7.27], [5.59, 5.84, 7.13], [6.62, 6.5, 7.13], [2.05, 11.03, 7.15], [-2.49, 5.84, 8.84], [4.32, 8.76, 8.97], [5.44, 9.26, 8.96], [3.21, 8.26, 8.97], [-3.75, 8.76, 10.81], [5.57, 5.84, 10.76], [6.7, 6.32, 10.75], [1.94, 11.2, 10.76], [8.26, 5.84, 12.62], [4.32, 8.76, 12.62], [5.45, 9.24, 12.62], [3.19, 8.27, 12.62], [7.01, 8.76, 14.45], [5.57, 5.84, 14.45], [6.7, 6.32, 14.45], [1.94, 11.19, 14.45], [8.26, 5.84, 16.29], [4.32, 8.76, 16.29], [5.45, 9.24, 16.29], [3.19, 8.27, 16.29], [7.01, 8.76, 18.12], [5.57, 5.84, 18.12], [6.7, 6.32, 18.12], [1.94, 11.19, 18.12], [8.24, 5.85, 19.98], [4.3, 8.75, 19.96], [5.43, 9.23, 19.92], [3.18, 8.27, 19.99], [6.9, 8.77, 21.85], [5.59, 5.82, 21.96], [6.72, 6.3, 22.0], [1.96, 11.11, 21.79], [2.85, 5.98, 23.54], [4.05, 8.86, 23.36], [5.08, 9.48, 23.14], [3.01, 8.25, 23.58], [-1.71, 7.43, 50.47], [7.06, 8.06, 49.04], [-0.69, 11.38, 49.55], [0.12, 8.62, 48.69], [-3.96, 10.03, 47.37], [4.48, 8.74, 47.22], [7.6, 6.27, 46.81], [-0.93, 11.19, 44.99], [2.13, 8.73, 44.58], [-0.2, 7.49, 44.28], [6.39, 8.75, 43.27], [7.45, 6.11, 42.27], [-0.12, 8.76, 41.97], [-2.31, 10.2, 41.56], [-0.23, 7.3, 39.76], [-2.42, 8.73, 39.36], [6.01, 7.49, 39.06], [1.84, 8.75, 38.05], [-2.35, 10.01, 37.04], [6.09, 8.76, 36.74], [-1.6, 6.31, 36.33], [5.98, 7.3, 34.54], [3.79, 8.73, 34.13], [1.46, 7.49, 33.83], [-2.71, 8.75, 32.82], [-1.64, 6.11, 31.82], [1.54, 8.76, 31.52], [-0.65, 10.2, 31.11], [1.42, 7.3, 29.31], [-0.75, 8.72, 28.92], [-3.03, 7.51, 28.32], [3.49, 8.73, 27.54], [-0.57, 10.15, 26.7], [-2.84, 8.92, 26.01], [5.75, 10.27, 26.28], [3.54, 3.53, 50.47], [1.56, 4.16, 49.04], [4.56, 7.48, 49.55], [5.38, 4.73, 48.69], [1.29, 6.14, 47.37], [-1.02, 4.85, 47.22], [2.09, 2.38, 46.81], [4.32, 7.3, 44.99], [7.38, 4.84, 44.58], [5.06, 3.6, 44.28], [0.88, 4.86, 43.27], [1.95, 2.22, 42.27], [5.13, 4.87, 41.97], [2.94, 6.31, 41.56], [5.02, 3.41, 39.76], [2.83, 4.84, 39.36], [0.51, 3.6, 39.06], [7.09, 4.86, 38.05], [2.9, 6.11, 37.04], [0.58, 4.87, 36.74], [3.65, 2.42, 36.33], [0.47, 3.41, 34.54], [-1.72, 4.84, 34.13], [6.72, 3.6, 33.83], [2.54, 4.86, 32.82], [3.61, 2.22, 31.82], [6.79, 4.87, 31.52], [4.6, 6.31, 31.11], [6.64, 3.57, 29.19], [4.36, 4.87, 28.87], [2.05, 3.59, 28.66], [-1.91, 5.01, 27.36], [4.43, 6.08, 26.49], [2.09, 4.64, 26.28], [0.16, 6.35, 25.82], [3.79, 11.32, 50.47], [6.81, 0.27, 49.04], [-0.95, 3.59, 49.55], [-0.13, 0.83, 48.69], [6.54, 2.25, 47.37], [4.23, 0.96, 47.22], [2.34, 10.16, 46.81], [-1.19, 3.41, 44.99], [1.87, 0.95, 44.58], [5.31, 11.38, 44.28], [6.14, 0.97, 43.27], [2.2, 10.01, 42.27], [-0.38, 0.98, 41.97], [8.2, 2.42, 41.56], [5.27, 11.19, 39.76], [8.08, 0.95, 39.36], [0.76, 11.38, 39.06], [1.59, 0.97, 38.05], [8.16, 2.22, 37.04], [5.83, 0.98, 36.74], [3.9, 10.2, 36.33], [0.73, 11.19, 34.54], [3.54, 0.95, 34.13], [-3.79, 11.38, 33.83], [7.8, 0.97, 32.82], [3.86, 10.01, 31.82], [1.28, 0.98, 31.52], [-0.9, 2.42, 31.11], [-3.9, 11.06, 29.48], [9.78, 0.86, 28.94], [2.43, 11.28, 28.84], [3.23, 0.96, 27.74], [9.6, 2.1, 26.58], [7.1, 1.6, 27.2], [5.0, 2.18, 25.86]], "relaxed_positions_A": [[4.14, 2.93, 7.27], [2.71, 0.01, 7.13], [3.74, 0.66, 7.13], [-0.83, 5.19, 7.15], [5.39, 0.0, 8.84], [1.45, 2.92, 8.97], [2.56, 3.42, 8.96], [0.33, 2.42, 8.97], [4.13, 2.92, 10.81], [2.69, 0.0, 10.76], [3.82, 0.48, 10.75], [-0.94, 5.36, 10.76], [5.38, 0.0, 12.62], [1.44, 2.92, 12.62], [2.57, 3.4, 12.62], [0.31, 2.44, 12.62], [4.13, 2.92, 14.45], [2.69, 0.0, 14.45], [3.82, 0.48, 14.45], [-0.94, 5.35, 14.45], [5.38, 0.0, 16.29], [1.44, 2.92, 16.29], [2.57, 3.4, 16.29], [0.31, 2.44, 16.29], [4.13, 2.92, 18.12], [2.69, 0.0, 18.12], [3.82, 0.48, 18.12], [-0.94, 5.35, 18.12], [0.39, 11.68, 19.94], [1.48, 2.91, 19.96], [2.6, 3.4, 20.01], [0.35, 2.43, 19.91], [4.26, 2.9, 21.75], [2.68, 0.02, 21.8], [3.8, 0.54, 21.81], [-0.98, 5.45, 21.83], [10.67, 0.04, 23.48], [1.47, 3.06, 23.93], [2.34, 3.78, 24.47], [0.69, 2.36, 23.34], [1.64, 8.76, 7.27], [0.21, 5.84, 7.13], [1.24, 6.5, 7.13], [-3.33, 11.03, 7.15], [2.89, 5.84, 8.84], [-1.05, 8.76, 8.97], [0.06, 9.26, 8.96], [-2.17, 8.26, 8.97], [1.63, 8.76, 10.81], [0.19, 5.84, 10.76], [1.32, 6.32, 10.75], [-3.44, 11.2, 10.76], [2.88, 5.84, 12.62], [-1.06, 8.76, 12.62], [0.07, 9.24, 12.62], [-2.19, 8.27, 12.62], [1.63, 8.76, 14.45], [0.19, 5.84, 14.45], [1.32, 6.32, 14.45], [-3.44, 11.19, 14.45], [2.88, 5.84, 16.29], [-1.06, 8.76, 16.29], [0.07, 9.24, 16.29], [-2.19, 8.27, 16.29], [1.63, 8.76, 18.12], [0.19, 5.84, 18.12], [1.32, 6.32, 18.12], [-3.44, 11.19, 18.12], [2.9, 5.84, 19.94], [-1.11, 8.77, 19.94], [0.01, 9.26, 19.88], [-2.23, 8.27, 20.01], [1.52, 8.72, 21.77], [0.18, 5.85, 21.78], [1.33, 6.25, 21.74], [-3.43, 11.18, 21.8], [-2.42, 5.77, 23.74], [-1.41, 8.8, 23.65], [-0.44, 9.33, 23.19], [-2.46, 8.27, 24.12], [-1.24, 2.93, 7.27], [8.09, 0.01, 7.13], [9.12, 0.66, 7.13], [4.55, 5.19, 7.15], [0.01, 0.0, 8.84], [6.82, 2.92, 8.97], [7.94, 3.42, 8.96], [5.71, 2.42, 8.97], [-1.25, 2.92, 10.81], [8.07, 0.0, 10.76], [9.2, 0.48, 10.75], [4.44, 5.36, 10.76], [10.76, 0.0, 12.62], [6.82, 2.92, 12.62], [7.95, 3.4, 12.62], [5.69, 2.44, 12.62], [9.51, 2.92, 14.45], [8.07, 0.0, 14.45], [9.2, 0.48, 14.45], [4.44, 5.35, 14.45], [10.76, 0.0, 16.29], [6.82, 2.92, 16.29], [7.95, 3.4, 16.29], [5.69, 2.44, 16.29], [9.51, 2.92, 18.12], [8.07, 0.0, 18.12], [9.2, 0.48, 18.12], [4.44, 5.35, 18.12], [5.73, 11.66, 19.95], [6.84, 2.93, 19.91], [7.97, 3.42, 19.96], [5.72, 2.45, 19.85], [-1.17, 2.99, 21.81], [8.04, 0.01, 21.75], [9.11, 0.61, 21.74], [4.46, 5.33, 21.86], [0.4, 11.66, 23.51], [7.07, 2.84, 23.25], [8.04, 3.52, 23.55], [6.1, 2.15, 22.96], [-3.74, 8.76, 7.27], [5.59, 5.84, 7.13], [6.62, 6.5, 7.13], [2.05, 11.03, 7.15], [-2.49, 5.84, 8.84], [4.32, 8.76, 8.97], [5.44, 9.26, 8.96], [3.21, 8.26, 8.97], [-3.75, 8.76, 10.81], [5.57, 5.84, 10.76], [6.7, 6.32, 10.75], [1.94, 11.2, 10.76], [8.26, 5.84, 12.62], [4.32, 8.76, 12.62], [5.45, 9.24, 12.62], [3.19, 8.27, 12.62], [7.01, 8.76, 14.45], [5.57, 5.84, 14.45], [6.7, 6.32, 14.45], [1.94, 11.19, 14.45], [8.26, 5.84, 16.29], [4.32, 8.76, 16.29], [5.45, 9.24, 16.29], [3.19, 8.27, 16.29], [7.01, 8.76, 18.12], [5.57, 5.84, 18.12], [6.7, 6.32, 18.12], [1.94, 11.19, 18.12], [8.23, 5.85, 19.98], [4.3, 8.74, 19.92], [5.43, 9.22, 19.87], [3.17, 8.27, 19.96], [6.92, 8.76, 21.84], [5.59, 5.82, 21.9], [6.71, 6.3, 21.93], [1.96, 11.09, 21.77], [2.87, 5.99, 23.52], [4.06, 8.87, 23.25], [5.07, 9.51, 22.98], [3.04, 8.24, 23.5], [-1.69, 7.43, 50.43], [7.08, 8.06, 48.99], [-0.67, 11.38, 49.5], [0.15, 8.62, 48.64], [-3.94, 10.04, 47.32], [4.51, 8.75, 47.17], [7.62, 6.28, 46.76], [-0.91, 11.2, 44.94], [2.15, 8.74, 44.53], [-0.17, 7.5, 44.23], [6.41, 8.76, 43.22], [7.48, 6.12, 42.22], [-0.1, 8.77, 41.92], [-2.29, 10.21, 41.51], [-0.21, 7.31, 39.71], [-2.4, 8.74, 39.31], [6.03, 7.5, 39.01], [1.86, 8.76, 38.0], [-2.33, 10.01, 36.99], [6.11, 8.77, 36.69], [-1.58, 6.31, 36.29], [6.0, 7.31, 34.49], [3.81, 8.74, 34.09], [1.49, 7.5, 33.78], [-2.69, 8.76, 32.77], [-1.62, 6.12, 31.77], [1.56, 8.77, 31.47], [-0.63, 10.21, 31.06], [1.43, 7.3, 29.26], [-0.75, 8.72, 28.87], [-3.01, 7.48, 28.26], [3.47, 8.73, 27.53], [-0.57, 10.13, 26.63], [-2.86, 8.92, 25.97], [5.74, 10.28, 26.22], [3.56, 3.54, 50.43], [1.58, 4.17, 48.99], [4.58, 7.49, 49.5], [5.4, 4.73, 48.64], [1.31, 6.15, 47.32], [-1.0, 4.86, 47.17], [2.11, 2.39, 46.76], [4.34, 7.31, 44.94], [7.4, 4.85, 44.53], [5.08, 3.6, 44.23], [0.91, 4.86, 43.22], [1.97, 2.23, 42.22], [5.15, 4.87, 41.92], [2.97, 6.31, 41.51], [5.04, 3.41, 39.71], [2.85, 4.85, 39.31], [0.53, 3.6, 39.01], [7.11, 4.86, 38.0], [2.93, 6.12, 36.99], [0.6, 4.87, 36.69], [3.67, 2.42, 36.29], [0.49, 3.41, 34.49], [-1.7, 4.85, 34.09], [6.74, 3.6, 33.78], [2.57, 4.86, 32.77], [3.63, 2.23, 31.77], [6.81, 4.87, 31.47], [4.63, 6.31, 31.06], [6.65, 3.53, 29.17], [4.39, 4.84, 28.84], [2.08, 3.58, 28.6], [-1.9, 4.97, 27.33], [4.41, 6.1, 26.48], [2.08, 4.63, 26.21], [0.14, 6.34, 25.76], [3.81, 11.32, 50.43], [6.83, 0.28, 48.99], [-0.92, 3.6, 49.5], [-0.11, 0.84, 48.64], [6.56, 2.25, 47.32], [4.25, 0.96, 47.17], [2.37, 10.17, 46.76], [-1.17, 3.41, 44.94], [1.9, 0.95, 44.53], [5.33, 11.39, 44.23], [6.16, 0.97, 43.22], [2.22, 10.01, 42.22], [-0.35, 0.98, 41.92], [8.22, 2.42, 41.51], [5.3, 11.2, 39.71], [8.11, 0.95, 39.31], [0.78, 11.39, 39.01], [1.61, 0.97, 38.0], [8.18, 2.23, 36.99], [5.85, 0.98, 36.69], [3.92, 10.21, 36.29], [0.75, 11.2, 34.49], [3.56, 0.95, 34.09], [-3.77, 11.39, 33.78], [7.82, 0.97, 32.77], [3.88, 10.01, 31.77], [1.31, 0.98, 31.47], [-0.88, 2.42, 31.06], [-3.87, 11.06, 29.43], [9.82, 0.87, 28.89], [2.46, 11.3, 28.8], [3.21, 0.94, 27.67], [9.63, 2.09, 26.51], [7.14, 1.58, 27.14], [5.04, 2.23, 25.86]], "largest_force_eV_per_A": 0.079}, "run_times": ["structure search with the learned potential PET-MAD and D3 (265 atoms): 634 s on 16 vCPUs (Intel Xeon).", "r²SCAN+rVV10 potentials and edges of a bulk crystal in our DFT code, 2 runs (4 to 7 atoms): 5 to 7 s each on 16 vCPUs (AMD EPYC, Intel Xeon).", "HSE06 band edges of a bulk crystal in our DFT code, 2 runs (4 to 7 atoms): 8 s each on 16 vCPUs (AMD EPYC, Intel Xeon).", "r²SCAN+rVV10 relaxation of a slab in our DFT code, 3 runs (105 to 265 atoms): 101 to 1,570 s each on 16 vCPUs (AMD EPYC).", "r²SCAN+rVV10 single point of a slab in our DFT code, 3 runs (105 to 265 atoms): 71 to 467 s each on 16 vCPUs (AMD EPYC)."]}